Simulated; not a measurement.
{"formula": "Y3Pd4In4", "space_group": "Immm", "property": "Bader charges", "method": {"name": "r²SCAN, with Bader's analysis of the density", "program": "our DFT code", "known_error": "In our tests on over 100 crystals, our DFT code's and VASP's mean charges of an element differed by 0.01 e in the median, and by about 0.3 e at most, in perchlorates, where our DFT code's match a calculation with all the electrons."}, "notes": ["Sites are numbered by element in the order of the structure's list, and are given only where an element's atoms differ by 0.05 e or more.", "A Bader charge is not an oxidation state: in a salt it's usually smaller, and in an alloy it also counts how the atoms share the space.", "Our own script averages the atoms' charges, and gives any maximum of the density on a bond between two like atoms of a non-metal or metalloid to those atoms.", "Electrons between the atoms, as in an electride, count as an atom's unless the density has a maximum there."], "structure": {"cell": {"a": 3.945, "b": 7.962, "c": 15.214}, "sites": [["Y", "2a", 0, 0, 0], ["Y", "4j", 0.5, 0, 0.3851], ["Pd", "4h", 0, 0.1911, 0.5], ["Pd", "4i", 0, 0, 0.2335], ["In", "8l", 0, 0.3036, 0.3313]], "relaxed_in": "r²SCAN", "starting_structure": "a guess, made by putting other elements into a known structure and scaling its cell"}, "values": {"mean_charges_e": {"Y": 1.71, "Pd": -1.33, "In": 0.05}, "charges_of_unlike_sites_e": {"Pd1": -1.48, "Pd2": -1.18}, "mean_basin_volumes_Å3": {"Y": 16.6, "Pd": 25.1, "In": 22.2}}, "ground_state": {"method": "r²SCAN", "program": "our DFT code", "energy_above_hull_meV_per_atom": 70, "magnetic_order": "none"}, "run_times": {"this_property": ["Our DFT code, r²SCAN single point with Bader charges (11 atoms, 400 k-points): 51 s on 4 vCPUs (AMD EPYC)."]}}